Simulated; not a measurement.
{"material": "P6₃/mmc WSe₂(0001) on R3m GeTe(11-20)", "family": "junctions of semiconductors and insulators", "design": {"substrate": "GeTe", "film": "WSe2", "fit": 1}, "method": "One abrupt interface between two stoichiometric slabs in vacuum, at 0 K, with the film strained to the substrate. Indices are on the axes of each space group's standard setting. Each crystal was relaxed beforehand in r²SCAN+rVV10 in VASP. The learned potential PET-MAD ranked its faces and endings, and with D3 chose the arrangement, and but for magnetic metals and some other magnets set the film's thinning and inner displacements and each slab's far face, which DFT holds as they are. r²SCAN+rVV10 in our DFT code (PAW, 480 eV, dipole correction) relaxed up to 6 Å on each side of the interface, and the same atoms of each slab alone, for up to three pairs of endings. The values are those of the pair with the highest work of separation less the cost of its two cuts, which is the potential's less what the bare slabs gain in DFT. Band edges are those of the unstrained bulk crystals in HSE06, plus any spin–orbit shift, lined up by the atoms' potentials in each slab's middle, and followed to the interface along any field there. The spin–orbit shifts of GeTe are HSE06's own, on that build. They're how far the whole zone's edges move, against the mean potential, when the coupling is turned on. The spin–orbit shifts of WSe₂ are from r²SCAN in VASP.", "check_against_measurements": {"summary": "The valence offsets were compared with published measurements on 103 pairs, whatever face was measured, and the conduction offsets on 40, many of them derived from measured gaps. They were 0.91 and 0.93 eV off (root mean square). Half of the valence offsets were within 0.38 eV, but 19 missed by over 1 eV, and the worst by 3.9 eV. Sorted afterwards, those with a face that is said to be made neutral by a partly filled plane, or with a warning of a field, did no better than predicting no change, and those with a gap of over 6 eV were about 1.2 eV off. The work and the dipole are unchecked. About a fifth of the library was added after this comparison: most of its magnets, ordered alloys and semimetals, every crystal of over 24 atoms, and those with Pr, Nd or a noble gas.", "properties": {"valence offset": {"bar": "missed, with a mean error in a change of 0.92 eV, against a bar of 0.35 and 1.76 for predicting no change", "least_change_taken_as_resolved": "0.95 eV"}, "conduction offset": {"bar": "missed, with a mean error in a change of 0.70 eV, against a bar of 0.35 and 1.42 for predicting no change", "least_change_taken_as_resolved": "0.95 eV"}}}, "known_limit": "Our DFT code often warns that a k-mesh, which is shifted off Γ, lacks the crystal's symmetry. For 107 bulk crystals with that warning, the HSE06 gaps were within 0.1 eV of VASP's. Its effect on the slabs is untested.", "warnings": ["Nothing tests how far the two crystals would react in time, or whether this interface could be grown. Other faces, endings or oxygen contents can give very different values."], "caution": "Some of these results are doubtful; see the notes after them.", "substrate": {"formula": "GeTe", "space_group": "R3m", "lattice_lengths_A": [4.177, 4.177, 10.751], "face": "(11-20)", "cells_in_the_ending": 1, "outer_planes_before_relaxing": "GeTe, GeTe at 2.1 Å", "on_the_relaxed_bare_face": "each element's outermost atom lies at a depth of 0.0 Å for Te and 0.2 Å for Ge", "hse06_gap_eV": 0.6, "r2scan_rvv10_gap_without_spin_orbit_coupling_eV": 0.55, "spin_orbit_coupling_included": true, "bare_ionisation_energy_eV": 4.68, "bare_electron_affinity_eV": 4.08}, "film": {"formula": "WSe2", "space_group": "P6_3/mmc", "lattice_lengths_A": [3.299, 3.299, 13.083], "face": "(0001)", "cells_in_the_ending": 1, "outer_planes_before_relaxing": "Se, W at 1.7 Å", "on_the_relaxed_bare_face": "each element's outermost atom lies at a depth of 0.0 Å for Se and 1.7 Å for W", "note": "The lattice lengths are the unstrained crystal's, and the bare levels the strained film's.", "hse06_gap_eV": 1.4, "r2scan_rvv10_gap_without_spin_orbit_coupling_eV": 1.12, "spin_orbit_coupling_included": true, "bare_ionisation_energy_eV": 5.12, "bare_electron_affinity_eV": 3.72}, "fit": "11 cells of WSe₂(0001) on 4 of GeTe(11-20), with [5-4-10] along [1-10-1], in 103.7 Å² and 220 atoms; the film is strained by +1.1% and −1.1% in the plane and +0.4% along its normal", "values": {"valence_offset_eV": -0.46, "conduction_offset_eV": 0.34, "work_of_separation_J_per_m2": 0.29, "shortest_distance_across_A": 3.58, "interface_dipole_eV": -0.03, "alignment": "straddling (type I), with the lower conduction edge in GeTe and the higher valence edge in GeTe"}, "standard_errors": {}, "definitions": {"valence_offset_eV": "The film's valence edge less the substrate's.", "conduction_offset_eV": "The film's conduction edge less the substrate's.", "work_of_separation_J_per_m2": "The energy to part the interface into two relaxed slabs, with the film still strained.", "shortest_distance_across_A": "The shortest distance between an atom of the substrate and one of the film.", "interface_dipole_eV": "How far joining raises the film's levels against the substrate's, from where a common vacuum level puts them."}, "search": ["the learned potential PET-MAD, with D3's dispersion, relaxed 32 placings, and has a work of separation of 0.33 J/m² for this one", "GeTe ends, before relaxing and in one cell of its face, in GeTe, GeTe at 2.1 Å", "WSe₂ ends, before relaxing and in one cell of its face, in Se, W at 1.7 Å"], "other_endings": [], "bonding": "shortest distance across 3.58 Å (Se–Te, the film's atom first); contacts within 1.17 times their covalent radii and 0.7 Å of both atoms' shortest: none", "structure": {"cell_A": [[8.639, 0.0, 0.0], [0.562, 12.004, 0.0], [0.0, 0.0, 60.48]], "symbols": "Ge Te Ge Te Ge Te Ge Te Ge Te Ge Te Ge Te Ge Te Ge Te Ge Te Ge Te Ge Te Ge Te Ge Te Ge Te Ge Te Ge Te Ge Te Ge Te Ge Te Ge Te Ge Te Ge Te Ge Te Ge Te Ge Te Ge Te Ge Te Ge Te Ge Te Ge Te Ge Te Ge Te Ge Te Ge Te Ge Te Ge Te Ge Te Ge Te Ge Te Ge Te Ge Te Ge Te Ge Te Se W Se Se W Se Se W Se Se W Se Se W Se Se W Se Se W Se Se W Se Se W Se Se W Se Se W Se Se W Se Se W Se Se W Se Se W Se Se W Se Se W Se Se W Se Se W Se Se W Se Se W Se Se W Se Se W Se Se W Se Se W Se Se W Se Se W Se Se W Se Se W Se Se W Se Se W Se Se W Se Se W Se Se W Se Se W Se Se W Se Se W Se Se W Se Se W Se Se W Se Se W Se Se W Se Se W Se Se W Se", "substrate_atoms": 88, "positions_from_the_learned_potential_A": [[4.3, 6.07, 6.77], [4.1, 2.76, 6.5], [2.08, 2.94, 8.38], [2.08, 5.78, 8.58], [4.51, 6.08, 10.85], [4.14, 2.79, 10.77], [2.28, 2.99, 12.83], [2.13, 5.79, 12.83], [4.58, 5.99, 14.92], [4.15, 2.79, 14.92], [2.28, 2.99, 17.01], [2.13, 5.79, 17.01], [4.58, 5.99, 19.1], [4.15, 2.79, 19.1], [2.28, 2.99, 21.19], [2.13, 5.79, 21.19], [4.52, 6.08, 23.2], [4.16, 2.8, 23.23], [2.08, 2.94, 25.55], [2.08, 5.79, 25.51], [4.31, 6.1, 27.34], [4.1, 2.77, 27.43], [4.02, 0.07, 6.77], [4.39, 8.76, 6.5], [2.36, 8.94, 8.38], [2.36, 11.78, 8.58], [4.23, 0.08, 10.85], [4.42, 8.8, 10.77], [2.56, 8.99, 12.83], [2.41, 11.8, 12.83], [4.86, 11.99, 14.92], [4.43, 8.8, 14.92], [2.56, 8.99, 17.01], [2.41, 11.8, 17.01], [4.86, 11.99, 19.1], [4.43, 8.8, 19.1], [2.56, 8.99, 21.19], [2.41, 11.8, 21.19], [4.24, 0.08, 23.2], [4.41, 8.8, 23.25], [2.36, 8.95, 25.58], [2.38, 11.79, 25.47], [4.04, 0.08, 27.33], [4.39, 8.79, 27.43], [8.62, 6.07, 6.77], [8.42, 2.76, 6.5], [6.4, 2.94, 8.38], [6.4, 5.78, 8.58], [8.83, 6.08, 10.85], [8.46, 2.79, 10.77], [6.6, 2.99, 12.83], [6.45, 5.79, 12.83], [8.9, 5.99, 14.92], [8.47, 2.79, 14.92], [6.6, 2.99, 17.01], [6.45, 5.79, 17.01], [8.9, 5.99, 19.1], [8.47, 2.79, 19.1], [6.6, 2.99, 21.19], [6.45, 5.79, 21.19], [8.84, 6.07, 23.2], [8.46, 2.8, 23.24], [6.41, 2.94, 25.59], [6.4, 5.79, 25.5], [8.62, 6.1, 27.35], [8.5, 2.79, 27.4], [8.34, 0.07, 6.77], [8.71, 8.76, 6.5], [6.68, 8.94, 8.38], [6.68, 11.78, 8.58], [8.55, 0.08, 10.85], [8.74, 8.8, 10.77], [6.88, 8.99, 12.83], [6.73, 11.8, 12.83], [9.18, 11.99, 14.92], [8.75, 8.8, 14.92], [6.88, 8.99, 17.01], [6.73, 11.8, 17.01], [9.18, 11.99, 19.1], [8.75, 8.8, 19.1], [6.88, 8.99, 21.19], [6.73, 11.8, 21.19], [8.56, 0.07, 23.19], [8.74, 8.8, 23.24], [6.67, 8.95, 25.56], [6.68, 11.79, 25.48], [8.37, 0.09, 27.31], [8.67, 8.8, 27.42], [1.32, 9.97, 53.98], [8.73, 11.43, 52.31], [1.32, 9.97, 50.65], [8.73, 11.43, 47.34], [1.32, 9.98, 45.67], [8.73, 11.43, 44.0], [1.33, 9.97, 40.76], [8.74, 11.43, 39.1], [1.33, 9.97, 37.43], [8.76, 11.45, 34.12], [1.36, 10.0, 32.46], [8.77, 11.45, 30.78], [7.5, 7.78, 53.98], [6.27, 9.24, 52.31], [7.5, 7.79, 50.65], [6.27, 9.25, 47.34], [7.51, 7.79, 45.67], [6.27, 9.25, 44.0], [7.51, 7.79, 40.76], [6.28, 9.25, 39.1], [7.51, 7.79, 37.43], [6.31, 9.27, 34.11], [7.54, 7.81, 32.46], [6.31, 9.26, 30.79], [4.41, 8.88, 53.98], [3.18, 10.33, 52.31], [4.41, 8.88, 50.65], [3.18, 10.34, 47.34], [4.42, 8.88, 45.67], [3.18, 10.34, 44.0], [4.42, 8.88, 40.76], [3.19, 10.34, 39.1], [4.42, 8.88, 37.43], [3.22, 10.36, 34.11], [4.45, 8.9, 32.45], [3.22, 10.36, 30.79], [8.13, 4.51, 53.98], [6.9, 5.97, 52.31], [8.13, 4.51, 50.65], [6.9, 5.98, 47.34], [8.14, 4.52, 45.67], [6.9, 5.98, 44.0], [8.15, 4.52, 40.76], [6.91, 5.97, 39.1], [8.14, 4.52, 37.43], [6.94, 6.0, 34.13], [8.17, 4.54, 32.46], [6.94, 6.0, 30.79], [5.04, 5.6, 53.98], [3.81, 7.06, 52.31], [5.04, 5.6, 50.65], [3.81, 7.07, 47.34], [5.05, 5.61, 45.67], [3.81, 7.07, 44.0], [5.05, 5.61, 40.76], [3.82, 7.07, 39.1], [5.05, 5.61, 37.43], [3.85, 7.09, 34.13], [5.08, 5.63, 32.47], [3.85, 7.08, 30.81], [1.95, 6.69, 53.98], [0.72, 8.15, 52.31], [1.95, 6.69, 50.65], [0.72, 8.16, 47.34], [1.96, 6.7, 45.67], [0.72, 8.16, 44.0], [1.96, 6.7, 40.76], [0.73, 8.16, 39.1], [1.96, 6.7, 37.43], [0.76, 8.18, 34.12], [1.99, 6.71, 32.47], [0.77, 8.17, 30.82], [0.13, 1.24, 53.98], [7.53, 2.7, 52.31], [0.13, 1.24, 50.65], [7.54, 2.7, 47.34], [0.13, 1.25, 45.67], [7.54, 2.7, 44.0], [0.14, 1.24, 40.76], [7.54, 2.7, 39.1], [0.14, 1.24, 37.43], [7.57, 2.72, 34.12], [0.16, 1.26, 32.46], [7.55, 2.72, 30.82], [5.67, 2.33, 53.98], [4.44, 3.79, 52.31], [5.67, 2.33, 50.65], [4.44, 3.79, 47.34], [5.68, 2.34, 45.67], [4.45, 3.79, 44.0], [5.69, 2.33, 40.76], [4.45, 3.79, 39.1], [5.69, 2.33, 37.43], [4.48, 3.81, 34.13], [5.7, 2.35, 32.47], [4.49, 3.83, 30.82], [2.58, 3.42, 53.98], [1.35, 4.88, 52.31], [2.58, 3.42, 50.65], [1.35, 4.89, 47.34], [2.59, 3.43, 45.67], [1.36, 4.88, 44.0], [2.6, 3.43, 40.76], [1.36, 4.88, 39.1], [2.6, 3.43, 37.43], [1.39, 4.9, 34.13], [2.62, 3.45, 32.46], [1.39, 4.9, 30.79], [6.87, 11.06, 53.98], [5.07, 0.51, 52.31], [6.87, 11.06, 50.65], [5.08, 0.52, 47.34], [6.87, 11.07, 45.67], [5.08, 0.52, 44.0], [6.88, 11.06, 40.76], [5.08, 0.52, 39.1], [6.88, 11.06, 37.43], [5.11, 0.53, 34.12], [6.91, 11.08, 32.45], [5.11, 0.54, 30.78], [3.22, 0.15, 53.98], [1.98, 1.6, 52.31], [3.22, 0.15, 50.65], [1.99, 1.61, 47.34], [3.22, 0.15, 45.67], [1.99, 1.61, 44.0], [3.23, 0.15, 40.76], [1.99, 1.61, 39.1], [3.23, 0.15, 37.43], [2.02, 1.63, 34.12], [3.25, 0.18, 32.45], [2.02, 1.63, 30.78]], "relaxed_positions_A": [[4.3, 6.07, 6.77], [4.1, 2.76, 6.5], [2.08, 2.94, 8.38], [2.08, 5.78, 8.58], [4.51, 6.08, 10.85], [4.14, 2.79, 10.77], [2.28, 2.99, 12.83], [2.13, 5.79, 12.83], [4.58, 5.99, 14.92], [4.15, 2.79, 14.92], [2.28, 2.99, 17.01], [2.13, 5.79, 17.01], [4.58, 5.99, 19.1], [4.15, 2.79, 19.1], [2.28, 2.99, 21.19], [2.13, 5.79, 21.19], [4.5, 6.08, 23.18], [4.13, 2.79, 23.26], [2.07, 2.95, 25.5], [2.06, 5.8, 25.45], [4.29, 6.12, 27.29], [4.06, 2.76, 27.4], [4.02, 0.07, 6.77], [4.39, 8.76, 6.5], [2.36, 8.94, 8.38], [2.36, 11.78, 8.58], [4.23, 0.08, 10.85], [4.42, 8.8, 10.77], [2.56, 8.99, 12.83], [2.41, 11.8, 12.83], [4.86, 11.99, 14.92], [4.43, 8.8, 14.92], [2.56, 8.99, 17.01], [2.41, 11.8, 17.01], [4.86, 11.99, 19.1], [4.43, 8.8, 19.1], [2.56, 8.99, 21.19], [2.41, 11.8, 21.19], [4.22, 0.08, 23.18], [4.39, 8.79, 23.27], [2.35, 8.95, 25.52], [2.36, 11.8, 25.42], [4.0, 0.11, 27.27], [4.35, 8.78, 27.41], [8.62, 6.07, 6.77], [8.42, 2.76, 6.5], [6.4, 2.94, 8.38], [6.4, 5.78, 8.58], [8.83, 6.08, 10.85], [8.46, 2.79, 10.77], [6.6, 2.99, 12.83], [6.45, 5.79, 12.83], [8.9, 5.99, 14.92], [8.47, 2.79, 14.92], [6.6, 2.99, 17.01], [6.45, 5.79, 17.01], [8.9, 5.99, 19.1], [8.47, 2.79, 19.1], [6.6, 2.99, 21.19], [6.45, 5.79, 21.19], [8.82, 6.08, 23.18], [8.44, 2.78, 23.27], [6.4, 2.95, 25.51], [6.38, 5.81, 25.44], [8.59, 6.14, 27.29], [8.44, 2.78, 27.36], [8.34, 0.07, 6.77], [8.71, 8.76, 6.5], [6.68, 8.94, 8.38], [6.68, 11.78, 8.58], [8.55, 0.08, 10.85], [8.74, 8.8, 10.77], [6.88, 8.99, 12.83], [6.73, 11.8, 12.83], [9.18, 11.99, 14.92], [8.75, 8.8, 14.92], [6.88, 8.99, 17.01], [6.73, 11.8, 17.01], [9.18, 11.99, 19.1], [8.75, 8.8, 19.1], [6.88, 8.99, 21.19], [6.73, 11.8, 21.19], [8.54, 0.07, 23.17], [8.72, 8.79, 23.27], [6.65, 8.96, 25.5], [6.66, 11.8, 25.43], [8.34, 0.12, 27.24], [8.63, 8.8, 27.39], [1.33, 9.98, 53.94], [8.74, 11.44, 52.28], [1.33, 9.98, 50.61], [8.74, 11.45, 47.3], [1.34, 9.99, 45.63], [8.74, 11.45, 43.97], [1.35, 9.99, 40.73], [8.75, 11.45, 39.06], [1.35, 9.99, 37.39], [8.76, 11.45, 34.14], [1.36, 9.99, 32.47], [8.76, 11.45, 30.8], [7.51, 7.8, 53.94], [6.28, 9.26, 52.28], [7.51, 7.8, 50.61], [6.28, 9.27, 47.3], [7.52, 7.81, 45.63], [6.29, 9.27, 43.97], [7.53, 7.81, 40.73], [6.29, 9.26, 39.06], [7.53, 7.81, 37.39], [6.3, 9.27, 34.13], [7.54, 7.81, 32.47], [6.31, 9.27, 30.8], [4.42, 8.89, 53.94], [3.19, 10.35, 52.28], [4.42, 8.89, 50.61], [3.19, 10.36, 47.3], [4.43, 8.9, 45.63], [3.2, 10.36, 43.97], [4.44, 8.9, 40.73], [3.2, 10.36, 39.06], [4.44, 8.9, 37.39], [3.22, 10.36, 34.13], [4.45, 8.9, 32.47], [3.21, 10.36, 30.8], [8.15, 4.53, 53.94], [6.92, 5.98, 52.28], [8.15, 4.53, 50.61], [6.92, 5.99, 47.3], [8.15, 4.53, 45.63], [6.92, 5.99, 43.97], [8.16, 4.53, 40.73], [6.93, 5.99, 39.06], [8.16, 4.53, 37.39], [6.95, 6.0, 34.14], [8.17, 4.54, 32.48], [6.93, 5.99, 30.8], [5.06, 5.62, 53.94], [3.82, 7.08, 52.28], [5.06, 5.62, 50.61], [3.83, 7.08, 47.3], [5.06, 5.63, 45.63], [3.83, 7.08, 43.97], [5.07, 5.62, 40.73], [3.83, 7.08, 39.06], [5.07, 5.62, 37.39], [3.85, 7.1, 34.15], [5.08, 5.63, 32.49], [3.84, 7.07, 30.82], [1.97, 6.71, 53.94], [0.73, 8.17, 52.28], [1.97, 6.71, 50.61], [0.74, 8.17, 47.3], [1.97, 6.72, 45.63], [0.74, 8.17, 43.97], [1.98, 6.71, 40.73], [0.74, 8.17, 39.06], [1.98, 6.72, 37.39], [0.76, 8.18, 34.14], [1.99, 6.71, 32.49], [0.77, 8.16, 30.83], [0.14, 1.25, 53.94], [7.55, 2.71, 52.28], [0.14, 1.25, 50.61], [7.55, 2.72, 47.3], [0.14, 1.26, 45.63], [7.55, 2.72, 43.97], [0.15, 1.26, 40.73], [7.56, 2.72, 39.06], [0.15, 1.26, 37.39], [7.57, 2.72, 34.15], [0.16, 1.26, 32.47], [7.55, 2.72, 30.83], [5.69, 2.34, 53.94], [4.46, 3.8, 52.28], [5.69, 2.35, 50.61], [4.46, 3.81, 47.3], [5.69, 2.35, 45.63], [4.46, 3.81, 43.97], [5.7, 2.35, 40.73], [4.47, 3.81, 39.06], [5.7, 2.35, 37.39], [4.47, 3.81, 34.15], [5.7, 2.36, 32.49], [4.49, 3.83, 30.83], [2.6, 3.44, 53.94], [1.37, 4.89, 52.28], [2.6, 3.44, 50.61], [1.37, 4.9, 47.3], [2.6, 3.44, 45.63], [1.37, 4.9, 43.97], [2.61, 3.44, 40.73], [1.38, 4.9, 39.06], [2.61, 3.44, 37.39], [1.39, 4.89, 34.14], [2.62, 3.45, 32.47], [1.39, 4.9, 30.8], [6.88, 11.07, 53.94], [5.09, 0.53, 52.28], [6.88, 11.08, 50.61], [5.09, 0.54, 47.3], [6.89, 11.08, 45.63], [5.09, 0.54, 43.97], [6.9, 11.08, 40.73], [5.1, 0.53, 39.06], [6.89, 11.08, 37.39], [5.11, 0.53, 34.14], [6.91, 11.08, 32.47], [5.11, 0.54, 30.8], [3.23, 0.16, 53.94], [2.0, 1.62, 52.28], [3.23, 0.16, 50.61], [2.0, 1.63, 47.3], [3.24, 0.17, 45.63], [2.0, 1.63, 43.97], [3.24, 0.17, 40.73], [2.01, 1.63, 39.06], [3.24, 0.17, 37.39], [2.02, 1.63, 34.14], [3.25, 0.17, 32.47], [2.02, 1.63, 30.8]], "largest_force_eV_per_A": 0.015}, "notes_on_the_results": {"warnings": ["The comparison with measurements had no search of the whole zone, and took every spin–orbit shift from r²SCAN, so it doesn't test how the edges of GeTe are found here."]}, "run_times": ["structure search with the learned potential PET-MAD and D3 (220 atoms): 240 s on 16 vCPUs (AMD EPYC).", "r²SCAN+rVV10 potentials and edges of a bulk crystal in our DFT code, 2 runs (2 to 6 atoms): 6 to 11 s each on 16 vCPUs (AMD EPYC).", "HSE06 band edges of a bulk crystal in our DFT code, 2 runs (2 to 6 atoms): 11 to 15 s each on 16 vCPUs (AMD EPYC).", "r²SCAN+rVV10 relaxation of a slab in our DFT code, 3 runs (88 to 220 atoms): 214 to 2,302 s each on 16 vCPUs (AMD EPYC, Intel Xeon).", "r²SCAN+rVV10 single point of a slab in our DFT code (220 atoms): 487 s on 60 vCPUs (Intel Xeon).", "r²SCAN+rVV10 single point of a slab in our DFT code, 2 runs (88 to 132 atoms): 119 to 307 s each on 16 vCPUs (AMD EPYC, Intel Xeon).", "HSE06 band edges of GeTe, at listed points and over the zone, in our DFT code (2 atoms): 11 s on 16 vCPUs (AMD EPYC).", "HSE06 band edges of GeTe over the zone, without and with spin–orbit coupling, each started from r²SCAN, in our DFT code (2 atoms): 110 s on 16 vCPUs (Intel Xeon).", "HSE06 band edges of WSe₂, at listed points and over the zone, in our DFT code (6 atoms): 14 s on 16 vCPUs (AMD EPYC)."]}